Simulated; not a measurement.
{"material": "P6₃mc InN(10-10) on Pna2₁ ZnGeN₂(010)", "family": "junctions of semiconductors and insulators", "design": {"substrate": "ZnGeN2", "film": "InN", "fit": 1}, "method": "One abrupt interface between two stoichiometric slabs in vacuum, at 0 K, with the film strained to the substrate. Indices are on the axes of each space group's standard setting. Each crystal was relaxed beforehand in r²SCAN+rVV10 in VASP. The learned potential PET-MAD ranked its faces and endings, and with D3 chose the arrangement, and but for magnetic metals and some other magnets set the film's thinning and inner displacements and each slab's far face, which DFT holds as they are. r²SCAN+rVV10 in our DFT code (PAW, 480 eV, dipole correction) relaxed up to 6 Å on each side of the interface, and the same atoms of each slab alone, for up to three pairs of endings. The values are those of the pair with the highest work of separation less the cost of its two cuts, which is the potential's less what the bare slabs gain in DFT. Band edges are those of the unstrained bulk crystals in HSE06, plus any spin–orbit shift from r²SCAN in VASP, lined up by the atoms' potentials in each slab's middle, and followed to the interface along any field there.", "check_against_measurements": {"summary": "The valence offsets were compared with published measurements on 103 pairs, whatever face was measured, and the conduction offsets on 40, many of them derived from measured gaps. They were 0.91 and 0.93 eV off (root mean square). Half of the valence offsets were within 0.38 eV, but 19 missed by over 1 eV, and the worst by 3.9 eV. Sorted afterwards, those with a face that is said to be made neutral by a partly filled plane, or with a warning of a field, did no better than predicting no change, and those with a gap of over 6 eV were about 1.2 eV off. The work and the dipole are unchecked. About a fifth of the library was added after this comparison: most of its magnets, ordered alloys and semimetals, every crystal of over 24 atoms, and those with Pr, Nd or a noble gas.", "properties": {"valence offset": {"bar": "missed, with a mean error in a change of 0.92 eV, against a bar of 0.35 and 1.76 for predicting no change", "least_change_taken_as_resolved": "0.95 eV"}, "conduction offset": {"bar": "missed, with a mean error in a change of 0.70 eV, against a bar of 0.35 and 1.42 for predicting no change", "least_change_taken_as_resolved": "0.95 eV"}}}, "warnings": ["Nothing tests how far the two crystals would react in time, or whether this interface could be grown. Other faces, endings or oxygen contents can give very different values."], "caution": "Some of these results are doubtful; see the notes after them.", "substrate": {"formula": "ZnGeN2", "space_group": "Pna2_1", "lattice_lengths_A": [5.439, 6.42, 5.182], "face": "(010)", "cells_in_the_ending": 1, "outer_planes_before_relaxing": "ZnGeN₂, ZnGeN₂ at 1.7 Å", "on_the_relaxed_bare_face": "each element's outermost atom lies at a depth of 0.0 Å for N, 0.3 Å for Zn and 0.4 Å for Ge", "hse06_gap_eV": 3.26, "r2scan_rvv10_gap_without_spin_orbit_coupling_eV": 2.27, "spin_orbit_coupling_included": true, "bare_ionisation_energy_eV": 6.96, "bare_electron_affinity_eV": 3.7}, "film": {"formula": "InN", "space_group": "P6_3mc", "lattice_lengths_A": [3.54, 3.54, 5.723], "face": "(10-10)", "cells_in_the_ending": 1, "outer_planes_before_relaxing": "InN, InN at 1.0 Å", "on_the_relaxed_bare_face": "each element's outermost atom lies at a depth of 0.0 Å for N and 0.3 Å for In", "note": "The lattice lengths are the unstrained crystal's, and the bare levels the strained film's.", "hse06_gap_eV": 0.68, "r2scan_rvv10_gap_without_spin_orbit_coupling_eV": 0.04, "spin_orbit_coupling_included": true, "bare_ionisation_energy_eV": 5.86, "bare_electron_affinity_eV": 5.18}, "fit": "3 cells of InN(10-10) on 2 of ZnGeN₂(010), with [0001] along [100], in 56.4 Å² and 192 atoms; the film is strained by −2.4% and −5.0% in the plane and +3.6% along its normal", "values": {"valence_offset_eV": 0.42, "conduction_offset_eV": -2.16, "work_of_separation_J_per_m2": 2.06, "shortest_distance_across_A": 1.92, "interface_dipole_eV": -0.68, "alignment": "straddling (type I), with the lower conduction edge in InN and the higher valence edge in InN"}, "standard_errors": {}, "definitions": {"valence_offset_eV": "The film's valence edge less the substrate's.", "conduction_offset_eV": "The film's conduction edge less the substrate's.", "work_of_separation_J_per_m2": "The energy to part the interface into two relaxed slabs, with the film still strained.", "shortest_distance_across_A": "The shortest distance between an atom of the substrate and one of the film.", "interface_dipole_eV": "How far joining raises the film's levels against the substrate's, from where a common vacuum level puts them."}, "search": ["the learned potential PET-MAD, with D3's dispersion, relaxed 32 placings of 2 pairs of endings, and has a work of separation of 1.98 J/m² for this one", "ZnGeN₂ ends, before relaxing and in one cell of its face, in ZnGeN₂, ZnGeN₂ at 1.7 Å", "InN ends, before relaxing and in one cell of its face, in InN, InN at 1.0 Å"], "other_endings": ["in the same DFT with ZnGeN₂ ending in another arrangement of the same planes, which ranks 0.43 J/m² behind: valence offset +0.37 eV, conduction offset −2.21 eV, dipole −0.69 eV and work of separation 1.68 J/m², with a bare ionisation energy of 6.92 eV for ZnGeN₂ and N–Ge nearest across (its joined cell's furthest atom, of Zn, moved 0.92 Å)"], "bonding": "shortest distance across 1.92 Å (N–Ge, the film's atom first); contacts within 1.17 times their covalent radii and 0.7 Å of both atoms' shortest: N–Ge 3.5 per nm² at 1.92–1.95 Å, In–N 3.5 per nm² at 2.10–2.16 Å, In–Zn 1.8 per nm² at 2.87 Å", "structure": {"cell_A": [[0.0, 5.439, 0.0], [-10.364, 0.0, 0.0], [0.0, 0.0, 57.6]], "symbols": "N Ge Zn N N Zn Ge N N Ge Zn N N Zn Ge N N Ge Zn N N Zn Ge N N Ge Zn N N Zn Ge N N Ge Zn N N Zn Ge N N Ge Zn N N Zn Ge N N Ge Zn N N Zn Ge N N Ge Zn N N Zn Ge N N Ge Zn N N Zn Ge N N Ge Zn N N Zn Ge N N Ge Zn N N Zn Ge N N Ge Zn N N Zn Ge N In N In N In N In N In N In N In N In N In N In N In N In N In N In N In N In N In N In N In N In N In N In N In N In N In N In N In N In N In N In N In N In N In N In N In N In N In N In N In N In N In N In N In N In N In N In N In N In N", "substrate_atoms": 96, "positions_from_the_learned_potential_A": [[-2.02, 2.27, 7.21], [-2.68, 0.71, 7.66], [-5.33, 2.15, 7.52], [-4.43, 0.41, 7.5], [-1.85, 5.06, 8.87], [-2.6, 3.21, 8.91], [-10.35, 5.02, 8.96], [-4.63, 3.25, 9.07], [-4.63, 0.53, 10.49], [-0.01, 2.31, 10.59], [-2.59, 0.46, 10.63], [-1.87, 2.37, 10.67], [-4.45, 3.08, 12.09], [-5.18, 4.99, 12.18], [-2.59, 3.14, 12.19], [-2.03, 4.91, 12.28], [-2.03, 2.19, 13.69], [-2.59, 0.42, 13.79], [-5.18, 2.27, 13.8], [-4.45, 0.36, 13.88], [-1.86, 5.08, 15.3], [-2.59, 3.17, 15.39], [-0.0, 5.02, 15.4], [-4.62, 3.25, 15.49], [-4.62, 0.53, 16.9], [-0.0, 2.3, 17.0], [-2.59, 0.45, 17.01], [-1.86, 2.36, 17.09], [-4.45, 3.08, 18.51], [-5.18, 4.99, 18.6], [-2.59, 3.14, 18.61], [-2.03, 4.91, 18.7], [-2.03, 2.19, 20.11], [-2.59, 0.42, 20.21], [-5.18, 2.27, 20.21], [-4.45, 0.36, 20.3], [-1.85, 5.08, 21.71], [-2.61, 3.18, 21.83], [-10.36, 5.02, 21.73], [-4.65, 3.24, 21.89], [-4.63, 0.53, 23.32], [-0.0, 2.31, 23.33], [-2.61, 0.48, 23.44], [-1.84, 2.34, 23.51], [-4.27, 3.21, 24.8], [-5.33, 4.81, 24.82], [-2.46, 3.2, 25.06], [-1.95, 4.96, 25.05], [-7.2, 2.27, 7.21], [-7.87, 0.71, 7.66], [-0.15, 2.15, 7.52], [-9.61, 0.41, 7.5], [-7.03, 5.06, 8.87], [-7.78, 3.21, 8.91], [-5.17, 5.02, 8.96], [-9.81, 3.25, 9.07], [-9.81, 0.53, 10.49], [-5.19, 2.31, 10.59], [-7.77, 0.46, 10.63], [-7.05, 2.37, 10.67], [-9.63, 3.08, 12.09], [-10.36, 4.99, 12.18], [-7.77, 3.14, 12.19], [-7.21, 4.91, 12.28], [-7.21, 2.19, 13.69], [-7.77, 0.42, 13.79], [-10.36, 2.27, 13.8], [-9.63, 0.36, 13.88], [-7.04, 5.08, 15.3], [-7.77, 3.17, 15.39], [-5.18, 5.02, 15.4], [-9.8, 3.25, 15.49], [-9.8, 0.53, 16.9], [-5.18, 2.3, 17.0], [-7.77, 0.45, 17.01], [-7.04, 2.36, 17.09], [-9.63, 3.08, 18.51], [-10.36, 4.99, 18.6], [-7.77, 3.14, 18.61], [-7.21, 4.91, 18.7], [-7.21, 2.19, 20.11], [-7.76, 0.42, 20.21], [-0.0, 2.27, 20.18], [-9.62, 0.38, 20.25], [-7.04, 5.08, 21.73], [-7.74, 3.16, 21.87], [-5.18, 5.02, 21.8], [-9.79, 3.26, 21.83], [-9.74, 0.57, 23.2], [-5.13, 2.32, 23.48], [-7.73, 0.47, 23.46], [-7.01, 2.36, 23.66], [-9.69, 3.15, 24.78], [-0.08, 4.89, 24.59], [-7.9, 3.16, 25.11], [-7.26, 4.91, 25.19], [-1.51, 3.23, 50.08], [-1.5, 5.25, 50.39], [-10.14, 0.33, 49.3], [-10.14, 2.45, 49.2], [-3.23, 3.07, 47.11], [-3.23, 5.2, 47.18], [-1.5, 0.32, 46.06], [-1.51, 2.46, 46.04], [-1.5, 3.05, 43.98], [-1.5, 5.19, 43.99], [-10.14, 0.33, 42.88], [-10.14, 2.47, 42.87], [-3.23, 3.05, 40.81], [-3.23, 5.19, 40.82], [-1.5, 0.33, 39.7], [-1.5, 2.47, 39.69], [-1.5, 3.05, 37.63], [-1.5, 5.19, 37.64], [-10.14, 0.33, 36.53], [-10.14, 2.47, 36.52], [-3.23, 3.05, 34.45], [-3.23, 5.19, 34.46], [-1.5, 0.33, 33.35], [-1.5, 2.47, 33.34], [-1.4, 3.05, 31.25], [-1.39, 5.19, 31.27], [-10.13, 0.34, 29.99], [-10.15, 2.51, 29.87], [-3.23, 3.03, 28.22], [-3.14, 5.15, 28.26], [-1.63, 0.39, 26.94], [-1.74, 2.52, 26.73], [-4.96, 3.23, 50.08], [-4.96, 5.25, 50.39], [-3.23, 0.33, 49.3], [-3.23, 2.45, 49.2], [-6.69, 3.07, 47.11], [-6.69, 5.2, 47.18], [-4.96, 0.32, 46.06], [-4.96, 2.46, 46.04], [-4.96, 3.05, 43.98], [-4.96, 5.19, 43.99], [-3.23, 0.33, 42.88], [-3.23, 2.47, 42.87], [-6.69, 3.05, 40.81], [-6.69, 5.19, 40.82], [-4.96, 0.33, 39.7], [-4.96, 2.47, 39.69], [-4.96, 3.05, 37.63], [-4.96, 5.19, 37.64], [-3.23, 0.33, 36.53], [-3.23, 2.47, 36.52], [-6.69, 3.05, 34.45], [-6.69, 5.19, 34.46], [-4.96, 0.33, 33.35], [-4.96, 2.47, 33.34], [-4.94, 3.04, 31.31], [-4.94, 5.18, 31.31], [-3.17, 0.33, 30.31], [-3.18, 2.46, 30.27], [-6.7, 3.02, 28.31], [-6.79, 5.14, 28.34], [-4.99, 0.37, 27.54], [-4.99, 2.39, 27.36], [-8.41, 3.23, 50.08], [-8.41, 5.25, 50.39], [-6.68, 0.33, 49.3], [-6.69, 2.45, 49.2], [-10.14, 3.07, 47.11], [-10.14, 5.2, 47.18], [-8.41, 0.32, 46.06], [-8.41, 2.46, 46.04], [-8.41, 3.05, 43.98], [-8.41, 5.19, 43.99], [-6.69, 0.33, 42.88], [-6.69, 2.47, 42.87], [-10.14, 3.05, 40.81], [-10.14, 5.19, 40.82], [-8.41, 0.33, 39.7], [-8.41, 2.47, 39.69], [-8.41, 3.05, 37.63], [-8.41, 5.19, 37.64], [-6.69, 0.33, 36.53], [-6.69, 2.47, 36.52], [-10.14, 3.05, 34.45], [-10.14, 5.19, 34.46], [-8.41, 0.33, 33.35], [-8.41, 2.47, 33.34], [-8.53, 3.05, 31.26], [-8.53, 5.18, 31.29], [-6.74, 0.33, 30.36], [-6.73, 2.45, 30.34], [-10.15, 3.07, 27.66], [-10.12, 5.23, 27.84], [-8.23, 0.33, 26.93], [-8.17, 2.46, 26.87]], "relaxed_positions_A": [[-2.02, 2.27, 7.21], [-2.68, 0.71, 7.66], [-5.33, 2.15, 7.52], [-4.43, 0.41, 7.5], [-1.85, 5.06, 8.87], [-2.6, 3.21, 8.91], [-10.35, 5.02, 8.96], [-4.63, 3.25, 9.07], [-4.63, 0.53, 10.49], [-0.01, 2.31, 10.59], [-2.59, 0.46, 10.63], [-1.87, 2.37, 10.67], [-4.45, 3.08, 12.09], [-5.18, 4.99, 12.18], [-2.59, 3.14, 12.19], [-2.03, 4.91, 12.28], [-2.03, 2.19, 13.69], [-2.59, 0.42, 13.79], [-5.18, 2.27, 13.8], [-4.45, 0.36, 13.88], [-1.86, 5.08, 15.3], [-2.59, 3.17, 15.39], [-0.0, 5.02, 15.4], [-4.62, 3.25, 15.49], [-4.62, 0.53, 16.9], [-0.0, 2.3, 17.0], [-2.59, 0.45, 17.01], [-1.86, 2.36, 17.09], [-4.45, 3.08, 18.51], [-5.18, 4.99, 18.6], [-2.59, 3.14, 18.61], [-2.03, 4.91, 18.7], [-2.03, 2.19, 20.11], [-2.59, 0.42, 20.2], [-5.18, 2.26, 20.21], [-4.45, 0.36, 20.3], [-1.85, 5.08, 21.72], [-2.61, 3.17, 21.83], [-10.36, 5.02, 21.73], [-4.65, 3.23, 21.9], [-4.63, 0.53, 23.33], [-0.0, 2.31, 23.34], [-2.61, 0.48, 23.44], [-1.84, 2.34, 23.52], [-4.28, 3.2, 24.82], [-5.33, 4.82, 24.82], [-2.47, 3.2, 25.06], [-1.95, 4.96, 25.05], [-7.2, 2.27, 7.21], [-7.87, 0.71, 7.66], [-0.15, 2.15, 7.52], [-9.61, 0.41, 7.5], [-7.03, 5.06, 8.87], [-7.78, 3.21, 8.91], [-5.17, 5.02, 8.96], [-9.81, 3.25, 9.07], [-9.81, 0.53, 10.49], [-5.19, 2.31, 10.59], [-7.77, 0.46, 10.63], [-7.05, 2.37, 10.67], [-9.63, 3.08, 12.09], [-10.36, 4.99, 12.18], [-7.77, 3.14, 12.19], [-7.21, 4.91, 12.28], [-7.21, 2.19, 13.69], [-7.77, 0.42, 13.79], [-10.36, 2.27, 13.8], [-9.63, 0.36, 13.88], [-7.04, 5.08, 15.3], [-7.77, 3.17, 15.39], [-5.18, 5.02, 15.4], [-9.8, 3.25, 15.49], [-9.8, 0.53, 16.9], [-5.18, 2.3, 17.0], [-7.77, 0.45, 17.01], [-7.04, 2.36, 17.09], [-9.63, 3.08, 18.51], [-10.36, 4.99, 18.6], [-7.77, 3.14, 18.61], [-7.21, 4.91, 18.7], [-7.21, 2.19, 20.11], [-7.76, 0.42, 20.21], [-0.0, 2.27, 20.18], [-9.62, 0.38, 20.26], [-7.04, 5.08, 21.73], [-7.74, 3.16, 21.86], [-5.18, 5.01, 21.8], [-9.78, 3.26, 21.84], [-9.73, 0.58, 23.2], [-5.13, 2.32, 23.48], [-7.73, 0.47, 23.45], [-7.01, 2.36, 23.67], [-9.69, 3.15, 24.8], [-0.08, 4.9, 24.61], [-7.9, 3.16, 25.11], [-7.27, 4.91, 25.19], [-1.5, 3.24, 50.1], [-1.5, 5.25, 50.4], [-10.14, 0.33, 49.31], [-10.14, 2.45, 49.21], [-3.23, 3.07, 47.12], [-3.23, 5.2, 47.19], [-1.5, 0.32, 46.08], [-1.5, 2.46, 46.05], [-1.5, 3.05, 44.0], [-1.5, 5.19, 44.01], [-10.14, 0.33, 42.89], [-10.14, 2.47, 42.88], [-3.23, 3.05, 40.82], [-3.23, 5.19, 40.83], [-1.5, 0.33, 39.71], [-1.5, 2.47, 39.71], [-1.5, 3.05, 37.64], [-1.5, 5.19, 37.65], [-10.14, 0.33, 36.54], [-10.14, 2.47, 36.53], [-3.23, 3.05, 34.47], [-3.23, 5.19, 34.48], [-1.5, 0.33, 33.36], [-1.5, 2.47, 33.35], [-1.4, 3.05, 31.26], [-1.39, 5.19, 31.29], [-10.13, 0.34, 29.98], [-10.15, 2.5, 29.87], [-3.22, 3.02, 28.23], [-3.15, 5.15, 28.27], [-1.64, 0.39, 26.94], [-1.74, 2.52, 26.74], [-4.96, 3.24, 50.1], [-4.96, 5.25, 50.4], [-3.23, 0.33, 49.31], [-3.23, 2.45, 49.21], [-6.69, 3.07, 47.12], [-6.69, 5.2, 47.19], [-4.96, 0.32, 46.08], [-4.96, 2.46, 46.05], [-4.96, 3.05, 44.0], [-4.96, 5.19, 44.01], [-3.23, 0.33, 42.89], [-3.23, 2.47, 42.88], [-6.68, 3.05, 40.82], [-6.68, 5.19, 40.83], [-4.96, 0.33, 39.71], [-4.96, 2.47, 39.71], [-4.96, 3.05, 37.64], [-4.96, 5.19, 37.65], [-3.23, 0.33, 36.54], [-3.23, 2.47, 36.53], [-6.68, 3.05, 34.47], [-6.68, 5.19, 34.48], [-4.96, 0.33, 33.36], [-4.96, 2.47, 33.35], [-4.94, 3.04, 31.31], [-4.94, 5.18, 31.33], [-3.18, 0.33, 30.31], [-3.17, 2.46, 30.29], [-6.72, 3.02, 28.32], [-6.79, 5.14, 28.35], [-4.99, 0.36, 27.5], [-4.99, 2.38, 27.41], [-8.41, 3.24, 50.1], [-8.41, 5.25, 50.4], [-6.68, 0.33, 49.31], [-6.69, 2.45, 49.21], [-10.14, 3.07, 47.12], [-10.14, 5.2, 47.19], [-8.41, 0.32, 46.08], [-8.41, 2.46, 46.05], [-8.41, 3.05, 44.0], [-8.41, 5.19, 44.01], [-6.68, 0.33, 42.89], [-6.68, 2.47, 42.88], [-10.14, 3.05, 40.82], [-10.14, 5.19, 40.83], [-8.41, 0.33, 39.71], [-8.41, 2.47, 39.71], [-8.41, 3.05, 37.64], [-8.41, 5.19, 37.65], [-6.68, 0.33, 36.54], [-6.68, 2.47, 36.53], [-10.14, 3.05, 34.47], [-10.14, 5.19, 34.48], [-8.41, 0.33, 33.36], [-8.41, 2.47, 33.35], [-8.54, 3.05, 31.27], [-8.53, 5.19, 31.31], [-6.73, 0.33, 30.36], [-6.74, 2.45, 30.36], [-10.16, 3.06, 27.64], [-10.12, 5.23, 27.84], [-8.23, 0.33, 26.93], [-8.18, 2.46, 26.88]], "largest_force_eV_per_A": 0.068}, "notes_on_the_results": {"warnings": ["r²SCAN all but closes InN's gap, so its edges are less sure."]}, "run_times": ["structure search with the learned potential PET-MAD and D3 (192 atoms): 429 s on 16 vCPUs (AMD EPYC).", "r²SCAN+rVV10 potentials and edges of a bulk crystal in our DFT code, 2 runs (4 to 16 atoms): 4 to 10 s each on 16 vCPUs (AMD EPYC).", "HSE06 band edges of a bulk crystal in our DFT code, 2 runs (4 to 16 atoms): 6 to 16 s each on 16 vCPUs (AMD EPYC).", "r²SCAN+rVV10 relaxation of a slab in our DFT code, 5 runs (96 to 192 atoms): 76 to 683 s each on 16 vCPUs (AMD EPYC).", "r²SCAN+rVV10 single point of a slab in our DFT code, 5 runs (96 to 192 atoms): 25 to 347 s each on 16 vCPUs (AMD EPYC, Intel Xeon)."]}